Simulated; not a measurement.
{"formula": "Y11Si10", "space_group": "I4/mmm", "property": "Bader charges", "method": {"name": "r²SCAN, with Bader's analysis of the density", "program": "our DFT code", "known_error": "In our tests on over 100 crystals, our DFT code's and VASP's mean charges of an element differed by 0.01 e in the median, and by about 0.3 e at most, in perchlorates, where our DFT code's match a calculation with all the electrons."}, "notes": ["Sites are numbered by element in the order of the structure's list, and are given only where an element's atoms differ by 0.05 e or more.", "A Bader charge is not an oxidation state: in a salt it's usually smaller, and in an alloy it also counts how the atoms share the space.", "Our own script averages the atoms' charges, and gives any maximum of the density on a bond between two like atoms of a non-metal or metalloid to those atoms.", "Electrons between the atoms, as in an electride, count as an atom's unless the density has a maximum there."], "caution": "The crystal's structure or ground state is in some doubt; see the notes after the results.", "structure": {"cell": {"a": 10.708, "c": 16.614}, "sites": [["Y", "4e", 0, 0, 0.3406], ["Y", "8h", 0.1846, 0.1846, 0], ["Y", "16n", 0, 0.2535, 0.1902], ["Y", "16n", 0, 0.315, 0.3967], ["Si", "4d", 0, 0.5, 0.25], ["Si", "4e", 0, 0, 0.109], ["Si", "8h", 0.387, 0.387, 0], ["Si", "8i", 0.3792, 0, 0], ["Si", "16m", 0.211, 0.211, 0.3131]], "relaxed_in": "r²SCAN", "starting_structure": "a guess, made by putting other elements into another crystal's structure, and relaxing or resizing it with learned potentials"}, "values": {"mean_charges_e": {"Y": 1.57, "Si": -1.73}, "charges_of_unlike_sites_e": {"Y1": 1.51, "Y2": 1.62, "Y3": 1.6, "Y4": 1.54, "Si1": -2.04, "Si2": -2.24, "Si3": -1.14, "Si4": -1.91, "Si5": -1.73}, "mean_basin_volumes_Å3": {"Y": 16.6, "Si": 29.3}}, "ground_state": {"method": "r²SCAN", "program": "our DFT code", "energy_above_hull_meV_per_atom": 43, "magnetic_order": "ferromagnetic", "kind_of_order_is_decided_in_this_method": false}, "notes_on_the_results": {"notes": ["The remaining notes are on the crystal's structure and ground state.", "The magnetic order is undecided, since no order with opposed spins was tried. DFT often gives a metal weak moments that the real one lacks, so this one's may not be real."]}, "run_times": {"this_property": ["Our DFT code, r²SCAN single point with Bader charges (42 atoms, 5×5×5 k-mesh, spin-polarised): 1.7 min on 16 vCPUs (AMD EPYC)."]}}